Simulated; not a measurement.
{"series": "Paramagnetic pairs with N on a site of P in zinc-blende InP, at the charge 0", "what_changes": "its partner (a small v is a vacancy)", "about": "These values are gathered from the members' own records, and the series may have further members that aren't given here. A pair of members is compared in the methods that have both. The methods disagree on it if two put it in opposite orders, each by more than any stated margin, and it's otherwise too close to tell if one is within that margin. Signs are counted likewise. A percentage is null where the mean size is within the margin. Agreement between methods doesn't show that they're right.", "quantities": [{"quantity": "the principal hyperfine coupling of ¹¹⁵In, for the shell and along the axis where it's largest in HSE06, in MHz", "methods_and_checks": ["These are calculated by DFT in VASP, in HSE06, a dielectric-dependent PBE0, r²SCAN and PBEsol, all at HSE06's static structure, with no spin–orbit coupling. Even in the hybrids, a small isotropic part can be off by tens of per cent or more for that reason, as each record's tests on radicals show. Each cell has one k-point. For the same spin density a coupling goes as 1/S. Against measured couplings, HSE06's median error in size was 7% for nuclei other than transition-metal guests' own, which passed our check, and 39% for those, which missed it: d³ and d⁵ ions were too small, and the d⁷ and d⁸ ions of Co, Ni and Cu too large."], "members": [{"member": "H_i, S = 1/2", "HSE06": 2404.0, "DD-PBE0": 2155.0, "r²SCAN": 2390.0, "PBEsol": 1823.0}, {"member": "O_P, S = 1/2", "HSE06": 3593.0, "DD-PBE0": 3168.0, "r²SCAN": 3518.0, "PBEsol": 2656.0}, {"member": "v_P, S = 1/2", "note": "never the lowest charge", "HSE06": 3667.0, "DD-PBE0": 3394.0, "r²SCAN": 3591.0, "PBEsol": 3055.0}], "agreement": {"margin": 1.0, "all methods": {"on_each_member's_sign": {"agree": 3, "disagree": 0}, "on_each_pair's_order": {"agree": 3, "disagree": 0}}, "DD-PBE0 against HSE06": {"on_each_member's_sign": {"agree": 3, "disagree": 0}, "on_each_pair's_order": {"agree": 3, "disagree": 0}, "mean_difference": -316.0, "mean_absolute_difference_as_percent_of_the_mean_size": 9.8, "mean_absolute_difference_in_changes_between_members_as_percent_of_their_mean_size": 13.9}, "r²SCAN against HSE06": {"on_each_member's_sign": {"agree": 3, "disagree": 0}, "on_each_pair's_order": {"agree": 3, "disagree": 0}, "mean_difference": -55.0, "mean_absolute_difference_as_percent_of_the_mean_size": 1.7, "mean_absolute_difference_in_changes_between_members_as_percent_of_their_mean_size": 4.9}, "PBEsol against HSE06": {"on_each_member's_sign": {"agree": 3, "disagree": 0}, "on_each_pair's_order": {"agree": 3, "disagree": 0}, "mean_difference": -710.0, "mean_absolute_difference_as_percent_of_the_mean_size": 22.0, "mean_absolute_difference_in_changes_between_members_as_percent_of_their_mean_size": 28.2}}}, {"quantity": "the principal hyperfine coupling of ³¹P, for the shell and along the axis where it's largest in HSE06, in MHz", "methods_and_checks": ["These are calculated by DFT in VASP, in HSE06, a dielectric-dependent PBE0, r²SCAN and PBEsol, all at HSE06's static structure, with no spin–orbit coupling. Even in the hybrids, a small isotropic part can be off by tens of per cent or more for that reason, as each record's tests on radicals show. Each cell has one k-point. For the same spin density a coupling goes as 1/S. Against measured couplings, HSE06's median error in size was 7% for nuclei other than transition-metal guests' own, which passed our check, and 39% for those, which missed it: d³ and d⁵ ions were too small, and the d⁷ and d⁸ ions of Co, Ni and Cu too large."], "members": [{"member": "H_i, S = 1/2", "HSE06": 149.0, "DD-PBE0": 140.0, "r²SCAN": 156.0, "PBEsol": 126.0}, {"member": "O_P, S = 1/2", "HSE06": 217.0, "DD-PBE0": 196.0, "r²SCAN": 211.0, "PBEsol": 172.0}, {"member": "v_P, S = 1/2", "note": "never the lowest charge", "HSE06": 217.0, "DD-PBE0": 207.0, "r²SCAN": 214.0}]}]}